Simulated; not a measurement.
{"formula": "CaAuZn2Si", "space_group": "I4mm", "property": "plasma frequency and Fermi velocity", "method": {"name": "r²SCAN", "program": "The DFT code and BoltzTraP2 26.3.1", "known_error": "In our tests on 28 metals, its plasma frequencies missed the measured ones by 13% in the median and were mostly too high, most of all in the magnets Fe and FeSn, at 1.7 and 2.6 times the measured."}, "notes": ["BoltzTraP2 interpolated the bands from 187 irreducible k-points. The sums over the Fermi surface are at 300 K, without spin–orbit coupling. The plasma frequency is Drude's, unscreened. All electrons are taken to have one mean free path λ, which isn't calculated. Correlations that make electrons heavier are left out."], "values": {"plasma_frequency_eV": 5.79, "rms_fermi_velocity_1e5_m_per_s": 9.28, "resistivity_times_mean_free_path_1e-16_ohm_m2": 14.0, "lowest_plasma_frequency_eV": 4.97, "highest_plasma_frequency_eV": 7.16, "resistivity_times_mean_free_path_along_best_axis_1e-16_ohm_m2": 10.4, "resistivity_times_mean_free_path_along_worst_axis_1e-16_ohm_m2": 16.9}, "structure": {"cell": {"a": 4.122, "c": 10.979}, "sites": [["Ca", "2a", 0, 0, 0], ["Au", "2a", 0, 0, 0.3888], ["Zn", "4b", 0, 0.5, 0.2375], ["Si", "2a", 0, 0, 0.6112]], "relaxed_in": "r²SCAN", "starting_structure": "a guess, made by putting other elements into a known structure and scaling its cell"}, "ground_state": {"method": "r²SCAN", "program": "dft", "energy_above_hull_meV_per_atom": 0, "magnetic_order": "none"}, "notes_on_the_results": {"notes": ["The plasma frequency is 4.97 eV in the ab plane and 7.16 along c, with a root mean square of 5.79. On their own k-mesh, these sums have 0.28 states per eV and atom at the Fermi level.", "The resistivity times λ is 16.9 × 10⁻¹⁶ Ω m² in the ab plane and 10.4 along c, with a harmonic mean of 14.0."]}, "run_times": {"this_property": ["r²SCAN single point with band energies, 3 runs (5 atoms, 512 k-points): from 15 s (bands at 89 k-points) to 26 s (bands at 320 k-points) on 4 vCPUs (AMD EPYC), summing to 61 s.", "BoltzTraP2, band interpolation and Boltzmann transport, 2 runs (5 atoms, 3 bands): 8 s (89 irreducible k-points) and 9 s (187 irreducible k-points) on 4 vCPUs (AMD EPYC).", "Together these used 5.2 vCPU-minutes."]}}